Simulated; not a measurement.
{"series": "Thermal ALD from Ir(EtCp)(cod) and O2", "what_changes": "the film or its face", "about": "These values are gathered from the members' own records, and the series may have further members that aren't given here. A pair of members is compared in the methods that have both. The methods disagree on it if two put it in opposite orders, each by more than any stated margin, and it's otherwise too close to tell if one is within that margin. Signs are counted likewise. A percentage is null where the mean size is within the margin. Agreement between methods doesn't show that they're right.", "quantities": [{"quantity": "the lowest temperature at which the film grows, limited or not, in K", "methods_and_checks": ["Our own mean-field simulations of thermal ALD on one face of the film, every 25 °C from 50 to 650 °C, with rate constants from plane-wave DFT: rev-vdW-DF2's structures and vibrations, and each functional's single points. Doses are 10 Pa of the precursor for 2 s and 100 Pa of each co-reactant for 10 s. optB88-vdW is close kin to rev-vdW-DF2, and RPBE has no dispersion, which can give a molecule a false barrier to landing. The model has only the film's own surface and buries free carbon only where a quantity says so, so it can miss the decomposition that ends a real window. It assumes that by-products never return, so that an uphill cycle can run, that a dose of Si or B limits itself, and that just one layer of a compound film can react in a cycle, and mixes freely. It also assumes that H and a co-reactant's own species don't crowd the precursor's, though in DFT's layers they do. Many windows rest on that, so a note gives rev-vdW-DF2's value with shared crowding where it differs. Each cycle has its own list of steps, whose choice can change a carbon-bearing precursor's growth hundreds of times, and decide whether there is any. A full layer can jam, since a step's products need their whole size in it, which can give a false lack of growth. Growth can be very sensitive to those sizes: making one residue 7% smaller cut one cycle's a hundredfold, and giving fragments that differ only in H their own sizes, in place of one, moved some onsets by over 200 K, in several functionals alike. Growth counts as the film's where it's near its composition, the precursor doesn't go on depositing with its residues, and no one foreign solid stays favoured, with over one atom a nm² of its foreign elements on the face, through all the doses (in unlimited growth, the precursor's) of the last cycle, or of most of the last ones where they swing. One usually is after some dose, so a real film may be impure. Growth doesn't count as self-limited where a longer dose of the precursor, or of a co-reactant with Al or Zn, was found to raise the deposit steeply, to several layers. All four functionals put every checked deposition from a halide, a carbonyl or RuO4 too far uphill, by about half of its enthalpy's mean size, so a lack of growth, or etching, may be false even where they agree. This model missed our pass mark against published processes (70% of each outcome right, and temperatures within 50 K, better than guessing their median and 75% in order). So did an earlier version, whose cases guided its changes. It ran at its own doses, on flat faces, and is fitted to no case, but wasn't built blind to any. Growth counted, self-limited or not, at any temperature that the paper tried, unless one foreign solid stayed favoured. The figures are rev-vdW-DF2's. Its new cases are too few for a pass. Of 6 processes that grew the metal, it grew it in 3, but all of those are just old cases with one more dose. In 6 that grew an oxide or a nitride, it grew no metal, but nothing else either. For 7 precursors, its temperatures of decomposition were a mean 219 K from the published ones (42% of the absolute temperature; +162 K with its sign), or 120 K (23%; +40 K) if their carbon can become graphite, against 85 K for guessing their median. Many of the published ones are only upper bounds, and one is disputed. On the old cases, which are no test of the changes, it grew the metal in 19 of the 24 that did (RPBE in 4, and rev-vdW-DF2 in 2 if every adsorbate crowds every other), and wrongly in 3 of the 11 that didn't. It was off by 78 K (16%; +58 K) in 18 lowest reported temperatures of growth, against 47 K for guessing, and by 267 K (50%; +255 K) in 8 of decomposition, or 126 K (24%; +37 K) with graphite, against 86 K. Temperatures outside 50 to 650 °C count as those ends, and without graphite 9 of the 15 precursors didn't decompose below 650 °C. Most of the processes that grew the metal burn the ligands of Ru, Rh or Ir, and none confirms the model's growth from a chloride, or of a silicide or an aluminide. The model also missed our pass mark on published processes for Co, Cu, Ni, Pt, W and four nitrides, with no silicide or aluminide among them. They were listed beforehand, but the model was then changed after runs on closely related cycles, and a few weren't calculated. In rev-vdW-DF2 it grew the metal in 13 of 15 that did (7 if every adsorbate crowds every other, and 4 in RPBE), though two of those were only a Cu precursor's own decomposition. The count stayed at 13 until more of nitrogen's steps were added, which made it 14, but that came after these results had been seen, so the gain is no test. It grew the metal in just 2 of 12 more that had been set aside as poorer tests. It grew a conducting nitride in 2 of 10 that did, and only from 450 °C. Of 28 that gave an oxide, another nitride or nothing, it wrongly grew the conductor in 11 (4 with that crowding), and nothing in 14. With O₂ or O₃ as the only co-reactant, all 12 processes of Co, Cu, Ni and W really gave oxides, but it gave the metal in 7. It was off by a mean 122 K (23% of the absolute temperature; +89 K with its sign) in 11 lowest reported temperatures of growth, most of all on the nitrides, against 79 K for guessing their median. In 11 temperatures of decomposition, many only bounds and none on Cu or Ni, it was off by 264 K (51%; +264 K), or 135 K (26%; +84 K) with graphite, against 66 K. Those figures count as 650 °C the 2 that didn't grow below that, and the 7 that didn't decompose (1 with graphite)."], "members": [{"member": "Ir(100)", "note": "None up to 923 K in RPBE. With shared crowding, none. At 300 °C rev-vdW-DF2 favours solid C after Ir(EtCp)(cod), by 0.56 eV an atom; and IrO2 after O2, by 0.42 eV an atom. The model keeps such atoms on top, for another dose to remove, so a real film may be less pure, or that solid. The precursor's carbon has no sink in the model's main runs, so any that stays shuts the face, and limits the growth by assumption. A lack of deposition by the precursor alone, or a window's upper end, is therefore no sign that it's stable. In the other limit, if its carbon can also become graphite with no barrier, which may be too easy, the precursor alone first goes on depositing at 325 °C in rev-vdW-DF2. Only bare C atoms and chains become graphite, so any other fragments can jam the face, and delay that by over 100 K. IrO2 or IrO3 leaves as fast as its vapour pressure in the model allows at 325 to 650 °C in rev-vdW-DF2; 500 to 650 °C in r²SCAN+rVV10; 350 to 650 °C in optB88-vdW. That rate is an upper bound, and the pressure can be several powers of ten off, so any etching, onset or end of growth there is unsure. Up to 400 °C the film is etched as IrO3 in only some functionals (375 to 400 °C in rev-vdW-DF2; 400 °C in optB88-vdW; 50 to 400 °C in RPBE), so that may be their error. At 50 °C that gas's vapour pressure is about 1e-21 Pa in rev-vdW-DF2, 1e-30 Pa in r²SCAN+rVV10, 1e-22 Pa in optB88-vdW and 1e2 Pa in RPBE.", "rev-vdW-DF2": 498.0, "r²SCAN+rVV10": 548.0, "optB88-vdW": 523.0}, {"member": "Ir(111)", "note": "None up to 923 K in RPBE. With shared crowding, none. At 325 °C rev-vdW-DF2 favours solid C after Ir(EtCp)(cod), by 0.72 eV an atom; and IrO2 after O2, by 0.40 eV an atom. The model keeps such atoms on top, for another dose to remove, so a real film may be less pure, or that solid. The precursor's carbon has no sink in the model's main runs, so any that stays shuts the face, and limits the growth by assumption. A lack of deposition by the precursor alone, or a window's upper end, is therefore no sign that it's stable. In the other limit, if its carbon can also become graphite with no barrier, which may be too easy, the precursor alone first goes on depositing at 350 °C in rev-vdW-DF2. Only bare C atoms and chains become graphite, so any other fragments can jam the face, and delay that by over 100 K. IrO2 or IrO3 leaves as fast as its vapour pressure in the model allows at 325 to 650 °C in rev-vdW-DF2; 500 to 650 °C in r²SCAN+rVV10; 350 to 650 °C in optB88-vdW. That rate is an upper bound, and the pressure can be several powers of ten off, so any etching, onset or end of growth there is unsure. Up to 400 °C the film is etched as IrO3 in only some functionals (375 to 400 °C in rev-vdW-DF2; 400 °C in optB88-vdW; 50 to 400 °C in RPBE), so that may be their error. At 50 °C that gas's vapour pressure is about 1e-21 Pa in rev-vdW-DF2, 1e-30 Pa in r²SCAN+rVV10, 1e-22 Pa in optB88-vdW and 1e2 Pa in RPBE.", "rev-vdW-DF2": 573.0, "r²SCAN+rVV10": 623.0, "optB88-vdW": 573.0}, {"member": "Ir(211)", "note": "None up to 923 K in RPBE. With shared crowding, none. At 350 °C rev-vdW-DF2 favours solid C after Ir(EtCp)(cod), by 0.77 eV an atom; and IrO2 after O2, by 0.38 eV an atom. The model keeps such atoms on top, for another dose to remove, so a real film may be less pure, or that solid. In the model all sites are alike, and each fragment and top has the best place that was found, so on this face every site can act as the step's edge, and the terraces have no paths of their own. As the precursor lands, a ligand already lets go of much of its hold on the metal, so its binding includes that, and its first barriers aren't those of the whole molecule. Whether a search finds such a form is partly chance, and can make similar precursors' binding differ by over 2 eV. The precursor's carbon has no sink in the model's main runs, so any that stays shuts the face, and limits the growth by assumption. A lack of deposition by the precursor alone, or a window's upper end, is therefore no sign that it's stable. In the other limit, if its carbon can also become graphite with no barrier, which may be too easy, the precursor alone first goes on depositing at 375 °C in rev-vdW-DF2. Only bare C atoms and chains become graphite, so any other fragments can jam the face, and delay that by over 100 K. IrO2 or IrO3 leaves as fast as its vapour pressure in the model allows at 325 to 650 °C in rev-vdW-DF2; 500 to 650 °C in r²SCAN+rVV10; 325 to 650 °C in optB88-vdW. That rate is an upper bound, and the pressure can be several powers of ten off, so any etching, onset or end of growth there is unsure. At 350 to 375 °C in r²SCAN+rVV10 the cycles don't settle, but swing, and their mean is given. Such swings need the model's uniform layer, and may not be real. Up to 400 °C the film is etched as IrO3 in only some functionals (375 to 400 °C in rev-vdW-DF2; 375 to 400 °C in optB88-vdW; 100 to 400 °C in RPBE), so that may be their error. At 100 °C that gas's vapour pressure is about 1e-16 Pa in rev-vdW-DF2, 1e-25 Pa in r²SCAN+rVV10, 1e-17 Pa in optB88-vdW and 1e3 Pa in RPBE. In rev-vdW-DF2 at 125 to 475 °C the cycles leave over 1.5 units of adsorbed oxide on each nm². It's crowded by its footprint, a rough rule on which the growth can depend strongly.", "rev-vdW-DF2": 623.0, "r²SCAN+rVV10": 623.0, "optB88-vdW": 623.0}], "agreement": {"margin": 25.0, "all methods": {"on_each_member's_sign": {"agree": 3, "disagree": 0}, "on_each_pair's_order": {"agree": 2, "disagree": 0, "too_close_to_tell": 1}}, "r²SCAN+rVV10 against rev-vdW-DF2": {"on_each_member's_sign": {"agree": 3, "disagree": 0}, "on_each_pair's_order": {"agree": 2, "disagree": 0, "too_close_to_tell": 1}, "mean_difference": 33.3, "mean_absolute_difference_as_percent_of_the_mean_size": 5.9, "mean_absolute_difference_in_changes_between_members_as_percent_of_their_mean_size": 40.0}, "optB88-vdW against rev-vdW-DF2": {"on_each_member's_sign": {"agree": 3, "disagree": 0}, "on_each_pair's_order": {"agree": 3, "disagree": 0}, "mean_difference": 8.33, "mean_absolute_difference_as_percent_of_the_mean_size": 1.5, "mean_absolute_difference_in_changes_between_members_as_percent_of_their_mean_size": 20.0}}}, {"quantity": "the lowest temperature at which one dose of the precursor by itself leaves a C atom a nm² in broken ligands, in K", "methods_and_checks": ["Our own mean-field simulations of thermal ALD on one face of the film, every 25 °C from 50 to 650 °C, with rate constants from plane-wave DFT: rev-vdW-DF2's structures and vibrations, and each functional's single points. Doses are 10 Pa of the precursor for 2 s and 100 Pa of each co-reactant for 10 s. optB88-vdW is close kin to rev-vdW-DF2, and RPBE has no dispersion, which can give a molecule a false barrier to landing. The model has only the film's own surface and buries free carbon only where a quantity says so, so it can miss the decomposition that ends a real window. It assumes that by-products never return, so that an uphill cycle can run, that a dose of Si or B limits itself, and that just one layer of a compound film can react in a cycle, and mixes freely. It also assumes that H and a co-reactant's own species don't crowd the precursor's, though in DFT's layers they do. Many windows rest on that, so a note gives rev-vdW-DF2's value with shared crowding where it differs. Each cycle has its own list of steps, whose choice can change a carbon-bearing precursor's growth hundreds of times, and decide whether there is any. A full layer can jam, since a step's products need their whole size in it, which can give a false lack of growth. Growth can be very sensitive to those sizes: making one residue 7% smaller cut one cycle's a hundredfold, and giving fragments that differ only in H their own sizes, in place of one, moved some onsets by over 200 K, in several functionals alike. Growth counts as the film's where it's near its composition, the precursor doesn't go on depositing with its residues, and no one foreign solid stays favoured, with over one atom a nm² of its foreign elements on the face, through all the doses (in unlimited growth, the precursor's) of the last cycle, or of most of the last ones where they swing. One usually is after some dose, so a real film may be impure. Growth doesn't count as self-limited where a longer dose of the precursor, or of a co-reactant with Al or Zn, was found to raise the deposit steeply, to several layers. All four functionals put every checked deposition from a halide, a carbonyl or RuO4 too far uphill, by about half of its enthalpy's mean size, so a lack of growth, or etching, may be false even where they agree. This model missed our pass mark against published processes (70% of each outcome right, and temperatures within 50 K, better than guessing their median and 75% in order). So did an earlier version, whose cases guided its changes. It ran at its own doses, on flat faces, and is fitted to no case, but wasn't built blind to any. Growth counted, self-limited or not, at any temperature that the paper tried, unless one foreign solid stayed favoured. The figures are rev-vdW-DF2's. Its new cases are too few for a pass. Of 6 processes that grew the metal, it grew it in 3, but all of those are just old cases with one more dose. In 6 that grew an oxide or a nitride, it grew no metal, but nothing else either. For 7 precursors, its temperatures of decomposition were a mean 219 K from the published ones (42% of the absolute temperature; +162 K with its sign), or 120 K (23%; +40 K) if their carbon can become graphite, against 85 K for guessing their median. Many of the published ones are only upper bounds, and one is disputed. On the old cases, which are no test of the changes, it grew the metal in 19 of the 24 that did (RPBE in 4, and rev-vdW-DF2 in 2 if every adsorbate crowds every other), and wrongly in 3 of the 11 that didn't. It was off by 78 K (16%; +58 K) in 18 lowest reported temperatures of growth, against 47 K for guessing, and by 267 K (50%; +255 K) in 8 of decomposition, or 126 K (24%; +37 K) with graphite, against 86 K. Temperatures outside 50 to 650 °C count as those ends, and without graphite 9 of the 15 precursors didn't decompose below 650 °C. Most of the processes that grew the metal burn the ligands of Ru, Rh or Ir, and none confirms the model's growth from a chloride, or of a silicide or an aluminide. The model also missed our pass mark on published processes for Co, Cu, Ni, Pt, W and four nitrides, with no silicide or aluminide among them. They were listed beforehand, but the model was then changed after runs on closely related cycles, and a few weren't calculated. In rev-vdW-DF2 it grew the metal in 13 of 15 that did (7 if every adsorbate crowds every other, and 4 in RPBE), though two of those were only a Cu precursor's own decomposition. The count stayed at 13 until more of nitrogen's steps were added, which made it 14, but that came after these results had been seen, so the gain is no test. It grew the metal in just 2 of 12 more that had been set aside as poorer tests. It grew a conducting nitride in 2 of 10 that did, and only from 450 °C. Of 28 that gave an oxide, another nitride or nothing, it wrongly grew the conductor in 11 (4 with that crowding), and nothing in 14. With O₂ or O₃ as the only co-reactant, all 12 processes of Co, Cu, Ni and W really gave oxides, but it gave the metal in 7. It was off by a mean 122 K (23% of the absolute temperature; +89 K with its sign) in 11 lowest reported temperatures of growth, most of all on the nitrides, against 79 K for guessing their median. In 11 temperatures of decomposition, many only bounds and none on Cu or Ni, it was off by 264 K (51%; +264 K), or 135 K (26%; +84 K) with graphite, against 66 K. Those figures count as 650 °C the 2 that didn't grow below that, and the 7 that didn't decompose (1 with graphite)."], "members": [{"member": "Ir(100)", "note": "None up to 923 K in RPBE. Perhaps lower in rev-vdW-DF2, r²SCAN+rVV10 and optB88-vdW. The precursor's carbon has no sink in the model's main runs, so any that stays shuts the face, and limits the growth by assumption. A lack of deposition by the precursor alone, or a window's upper end, is therefore no sign that it's stable. In the other limit, if its carbon can also become graphite with no barrier, which may be too easy, the precursor alone first goes on depositing at 325 °C in rev-vdW-DF2. Only bare C atoms and chains become graphite, so any other fragments can jam the face, and delay that by over 100 K.", "rev-vdW-DF2": 323.0, "r²SCAN+rVV10": 323.0, "optB88-vdW": 323.0}, {"member": "Ir(111)", "note": "None up to 923 K in RPBE. Perhaps lower in rev-vdW-DF2, r²SCAN+rVV10 and optB88-vdW. The precursor's carbon has no sink in the model's main runs, so any that stays shuts the face, and limits the growth by assumption. A lack of deposition by the precursor alone, or a window's upper end, is therefore no sign that it's stable. In the other limit, if its carbon can also become graphite with no barrier, which may be too easy, the precursor alone first goes on depositing at 350 °C in rev-vdW-DF2. Only bare C atoms and chains become graphite, so any other fragments can jam the face, and delay that by over 100 K.", "rev-vdW-DF2": 323.0, "r²SCAN+rVV10": 323.0, "optB88-vdW": 323.0}, {"member": "Ir(211)", "note": "Perhaps lower in rev-vdW-DF2, r²SCAN+rVV10, optB88-vdW and RPBE. In the model all sites are alike, and each fragment and top has the best place that was found, so on this face every site can act as the step's edge, and the terraces have no paths of their own. As the precursor lands, a ligand already lets go of much of its hold on the metal, so its binding includes that, and its first barriers aren't those of the whole molecule. Whether a search finds such a form is partly chance, and can make similar precursors' binding differ by over 2 eV. The precursor's carbon has no sink in the model's main runs, so any that stays shuts the face, and limits the growth by assumption. A lack of deposition by the precursor alone, or a window's upper end, is therefore no sign that it's stable. In the other limit, if its carbon can also become graphite with no barrier, which may be too easy, the precursor alone first goes on depositing at 375 °C in rev-vdW-DF2. Only bare C atoms and chains become graphite, so any other fragments can jam the face, and delay that by over 100 K.", "rev-vdW-DF2": 323.0, "r²SCAN+rVV10": 323.0, "optB88-vdW": 323.0, "RPBE": 323.0}], "agreement": {"margin": 25.0, "all methods but RPBE": {"on_each_member's_sign": {"agree": 3, "disagree": 0}, "on_each_pair's_order": {"agree": 0, "disagree": 0, "too_close_to_tell": 3}}, "all methods": {"on_each_member's_sign": {"agree": 3, "disagree": 0}, "on_each_pair's_order": {"agree": 0, "disagree": 0, "too_close_to_tell": 3}}, "r²SCAN+rVV10 against rev-vdW-DF2": {"on_each_member's_sign": {"agree": 3, "disagree": 0}, "on_each_pair's_order": {"agree": 0, "disagree": 0, "too_close_to_tell": 3}, "mean_difference": 0.0, "mean_absolute_difference_as_percent_of_the_mean_size": 0.0, "mean_absolute_difference_in_changes_between_members_as_percent_of_their_mean_size": null}, "optB88-vdW against rev-vdW-DF2": {"on_each_member's_sign": {"agree": 3, "disagree": 0}, "on_each_pair's_order": {"agree": 0, "disagree": 0, "too_close_to_tell": 3}, "mean_difference": 0.0, "mean_absolute_difference_as_percent_of_the_mean_size": 0.0, "mean_absolute_difference_in_changes_between_members_as_percent_of_their_mean_size": null}}}, {"quantity": "the lowest temperature at which the precursor by itself goes on depositing if its carbon can also become graphite with no barrier, in K", "methods_and_checks": ["Our own mean-field simulations of thermal ALD on one face of the film, every 25 °C from 50 to 650 °C, with rate constants from plane-wave DFT: rev-vdW-DF2's structures and vibrations, and each functional's single points. Doses are 10 Pa of the precursor for 2 s and 100 Pa of each co-reactant for 10 s. optB88-vdW is close kin to rev-vdW-DF2, and RPBE has no dispersion, which can give a molecule a false barrier to landing. The model has only the film's own surface and buries free carbon only where a quantity says so, so it can miss the decomposition that ends a real window. It assumes that by-products never return, so that an uphill cycle can run, that a dose of Si or B limits itself, and that just one layer of a compound film can react in a cycle, and mixes freely. It also assumes that H and a co-reactant's own species don't crowd the precursor's, though in DFT's layers they do. Many windows rest on that, so a note gives rev-vdW-DF2's value with shared crowding where it differs. Each cycle has its own list of steps, whose choice can change a carbon-bearing precursor's growth hundreds of times, and decide whether there is any. A full layer can jam, since a step's products need their whole size in it, which can give a false lack of growth. Growth can be very sensitive to those sizes: making one residue 7% smaller cut one cycle's a hundredfold, and giving fragments that differ only in H their own sizes, in place of one, moved some onsets by over 200 K, in several functionals alike. Growth counts as the film's where it's near its composition, the precursor doesn't go on depositing with its residues, and no one foreign solid stays favoured, with over one atom a nm² of its foreign elements on the face, through all the doses (in unlimited growth, the precursor's) of the last cycle, or of most of the last ones where they swing. One usually is after some dose, so a real film may be impure. Growth doesn't count as self-limited where a longer dose of the precursor, or of a co-reactant with Al or Zn, was found to raise the deposit steeply, to several layers. All four functionals put every checked deposition from a halide, a carbonyl or RuO4 too far uphill, by about half of its enthalpy's mean size, so a lack of growth, or etching, may be false even where they agree. This model missed our pass mark against published processes (70% of each outcome right, and temperatures within 50 K, better than guessing their median and 75% in order). So did an earlier version, whose cases guided its changes. It ran at its own doses, on flat faces, and is fitted to no case, but wasn't built blind to any. Growth counted, self-limited or not, at any temperature that the paper tried, unless one foreign solid stayed favoured. The figures are rev-vdW-DF2's. Its new cases are too few for a pass. Of 6 processes that grew the metal, it grew it in 3, but all of those are just old cases with one more dose. In 6 that grew an oxide or a nitride, it grew no metal, but nothing else either. For 7 precursors, its temperatures of decomposition were a mean 219 K from the published ones (42% of the absolute temperature; +162 K with its sign), or 120 K (23%; +40 K) if their carbon can become graphite, against 85 K for guessing their median. Many of the published ones are only upper bounds, and one is disputed. On the old cases, which are no test of the changes, it grew the metal in 19 of the 24 that did (RPBE in 4, and rev-vdW-DF2 in 2 if every adsorbate crowds every other), and wrongly in 3 of the 11 that didn't. It was off by 78 K (16%; +58 K) in 18 lowest reported temperatures of growth, against 47 K for guessing, and by 267 K (50%; +255 K) in 8 of decomposition, or 126 K (24%; +37 K) with graphite, against 86 K. Temperatures outside 50 to 650 °C count as those ends, and without graphite 9 of the 15 precursors didn't decompose below 650 °C. Most of the processes that grew the metal burn the ligands of Ru, Rh or Ir, and none confirms the model's growth from a chloride, or of a silicide or an aluminide. The model also missed our pass mark on published processes for Co, Cu, Ni, Pt, W and four nitrides, with no silicide or aluminide among them. They were listed beforehand, but the model was then changed after runs on closely related cycles, and a few weren't calculated. In rev-vdW-DF2 it grew the metal in 13 of 15 that did (7 if every adsorbate crowds every other, and 4 in RPBE), though two of those were only a Cu precursor's own decomposition. The count stayed at 13 until more of nitrogen's steps were added, which made it 14, but that came after these results had been seen, so the gain is no test. It grew the metal in just 2 of 12 more that had been set aside as poorer tests. It grew a conducting nitride in 2 of 10 that did, and only from 450 °C. Of 28 that gave an oxide, another nitride or nothing, it wrongly grew the conductor in 11 (4 with that crowding), and nothing in 14. With O₂ or O₃ as the only co-reactant, all 12 processes of Co, Cu, Ni and W really gave oxides, but it gave the metal in 7. It was off by a mean 122 K (23% of the absolute temperature; +89 K with its sign) in 11 lowest reported temperatures of growth, most of all on the nitrides, against 79 K for guessing their median. In 11 temperatures of decomposition, many only bounds and none on Cu or Ni, it was off by 264 K (51%; +264 K), or 135 K (26%; +84 K) with graphite, against 66 K. Those figures count as 650 °C the 2 that didn't grow below that, and the 7 that didn't decompose (1 with graphite)."], "members": [{"member": "Ir(100)", "note": "No temperature can be given in RPBE. With shared crowding, 573 K. The precursor's carbon has no sink in the model's main runs, so any that stays shuts the face, and limits the growth by assumption. A lack of deposition by the precursor alone, or a window's upper end, is therefore no sign that it's stable. In the other limit, if its carbon can also become graphite with no barrier, which may be too easy, the precursor alone first goes on depositing at 325 °C in rev-vdW-DF2. Only bare C atoms and chains become graphite, so any other fragments can jam the face, and delay that by over 100 K.", "rev-vdW-DF2": 598.0, "r²SCAN+rVV10": 623.0, "optB88-vdW": 598.0}, {"member": "Ir(111)", "note": "No temperature can be given in RPBE. The precursor's carbon has no sink in the model's main runs, so any that stays shuts the face, and limits the growth by assumption. A lack of deposition by the precursor alone, or a window's upper end, is therefore no sign that it's stable. In the other limit, if its carbon can also become graphite with no barrier, which may be too easy, the precursor alone first goes on depositing at 350 °C in rev-vdW-DF2. Only bare C atoms and chains become graphite, so any other fragments can jam the face, and delay that by over 100 K.", "rev-vdW-DF2": 623.0, "r²SCAN+rVV10": 698.0, "optB88-vdW": 623.0}, {"member": "Ir(211)", "note": "In the model all sites are alike, and each fragment and top has the best place that was found, so on this face every site can act as the step's edge, and the terraces have no paths of their own. As the precursor lands, a ligand already lets go of much of its hold on the metal, so its binding includes that, and its first barriers aren't those of the whole molecule. Whether a search finds such a form is partly chance, and can make similar precursors' binding differ by over 2 eV. The precursor's carbon has no sink in the model's main runs, so any that stays shuts the face, and limits the growth by assumption. A lack of deposition by the precursor alone, or a window's upper end, is therefore no sign that it's stable. In the other limit, if its carbon can also become graphite with no barrier, which may be too easy, the precursor alone first goes on depositing at 375 °C in rev-vdW-DF2. Only bare C atoms and chains become graphite, so any other fragments can jam the face, and delay that by over 100 K.", "rev-vdW-DF2": 648.0, "r²SCAN+rVV10": 673.0, "optB88-vdW": 673.0, "RPBE": 673.0}], "agreement": {"margin": 25.0, "all methods but RPBE": {"on_each_member's_sign": {"agree": 3, "disagree": 0}, "on_each_pair's_order": {"agree": 1, "disagree": 0, "too_close_to_tell": 2}}, "all methods": {"on_each_member's_sign": {"agree": 3, "disagree": 0}, "on_each_pair's_order": {"agree": 1, "disagree": 0, "too_close_to_tell": 2}}, "r²SCAN+rVV10 against rev-vdW-DF2": {"on_each_member's_sign": {"agree": 3, "disagree": 0}, "on_each_pair's_order": {"agree": 1, "disagree": 0, "too_close_to_tell": 2}, "mean_difference": 41.7, "mean_absolute_difference_as_percent_of_the_mean_size": 6.7, "mean_absolute_difference_in_changes_between_members_as_percent_of_their_mean_size": 100.0}, "optB88-vdW against rev-vdW-DF2": {"on_each_member's_sign": {"agree": 3, "disagree": 0}, "on_each_pair's_order": {"agree": 1, "disagree": 0, "too_close_to_tell": 2}, "mean_difference": 8.33, "mean_absolute_difference_as_percent_of_the_mean_size": 1.3, "mean_absolute_difference_in_changes_between_members_as_percent_of_their_mean_size": 50.0}}}, {"quantity": "the width of the film's window of self-limited growth up to 400 °C, in K (25 for each temperature in it)", "methods_and_checks": ["Our own mean-field simulations of thermal ALD on one face of the film, every 25 °C from 50 to 650 °C, with rate constants from plane-wave DFT: rev-vdW-DF2's structures and vibrations, and each functional's single points. Doses are 10 Pa of the precursor for 2 s and 100 Pa of each co-reactant for 10 s. optB88-vdW is close kin to rev-vdW-DF2, and RPBE has no dispersion, which can give a molecule a false barrier to landing. The model has only the film's own surface and buries free carbon only where a quantity says so, so it can miss the decomposition that ends a real window. It assumes that by-products never return, so that an uphill cycle can run, that a dose of Si or B limits itself, and that just one layer of a compound film can react in a cycle, and mixes freely. It also assumes that H and a co-reactant's own species don't crowd the precursor's, though in DFT's layers they do. Many windows rest on that, so a note gives rev-vdW-DF2's value with shared crowding where it differs. Each cycle has its own list of steps, whose choice can change a carbon-bearing precursor's growth hundreds of times, and decide whether there is any. A full layer can jam, since a step's products need their whole size in it, which can give a false lack of growth. Growth can be very sensitive to those sizes: making one residue 7% smaller cut one cycle's a hundredfold, and giving fragments that differ only in H their own sizes, in place of one, moved some onsets by over 200 K, in several functionals alike. Growth counts as the film's where it's near its composition, the precursor doesn't go on depositing with its residues, and no one foreign solid stays favoured, with over one atom a nm² of its foreign elements on the face, through all the doses (in unlimited growth, the precursor's) of the last cycle, or of most of the last ones where they swing. One usually is after some dose, so a real film may be impure. Growth doesn't count as self-limited where a longer dose of the precursor, or of a co-reactant with Al or Zn, was found to raise the deposit steeply, to several layers. All four functionals put every checked deposition from a halide, a carbonyl or RuO4 too far uphill, by about half of its enthalpy's mean size, so a lack of growth, or etching, may be false even where they agree. This model missed our pass mark against published processes (70% of each outcome right, and temperatures within 50 K, better than guessing their median and 75% in order). So did an earlier version, whose cases guided its changes. It ran at its own doses, on flat faces, and is fitted to no case, but wasn't built blind to any. Growth counted, self-limited or not, at any temperature that the paper tried, unless one foreign solid stayed favoured. The figures are rev-vdW-DF2's. Its new cases are too few for a pass. Of 6 processes that grew the metal, it grew it in 3, but all of those are just old cases with one more dose. In 6 that grew an oxide or a nitride, it grew no metal, but nothing else either. For 7 precursors, its temperatures of decomposition were a mean 219 K from the published ones (42% of the absolute temperature; +162 K with its sign), or 120 K (23%; +40 K) if their carbon can become graphite, against 85 K for guessing their median. Many of the published ones are only upper bounds, and one is disputed. On the old cases, which are no test of the changes, it grew the metal in 19 of the 24 that did (RPBE in 4, and rev-vdW-DF2 in 2 if every adsorbate crowds every other), and wrongly in 3 of the 11 that didn't. It was off by 78 K (16%; +58 K) in 18 lowest reported temperatures of growth, against 47 K for guessing, and by 267 K (50%; +255 K) in 8 of decomposition, or 126 K (24%; +37 K) with graphite, against 86 K. Temperatures outside 50 to 650 °C count as those ends, and without graphite 9 of the 15 precursors didn't decompose below 650 °C. Most of the processes that grew the metal burn the ligands of Ru, Rh or Ir, and none confirms the model's growth from a chloride, or of a silicide or an aluminide. The model also missed our pass mark on published processes for Co, Cu, Ni, Pt, W and four nitrides, with no silicide or aluminide among them. They were listed beforehand, but the model was then changed after runs on closely related cycles, and a few weren't calculated. In rev-vdW-DF2 it grew the metal in 13 of 15 that did (7 if every adsorbate crowds every other, and 4 in RPBE), though two of those were only a Cu precursor's own decomposition. The count stayed at 13 until more of nitrogen's steps were added, which made it 14, but that came after these results had been seen, so the gain is no test. It grew the metal in just 2 of 12 more that had been set aside as poorer tests. It grew a conducting nitride in 2 of 10 that did, and only from 450 °C. Of 28 that gave an oxide, another nitride or nothing, it wrongly grew the conductor in 11 (4 with that crowding), and nothing in 14. With O₂ or O₃ as the only co-reactant, all 12 processes of Co, Cu, Ni and W really gave oxides, but it gave the metal in 7. It was off by a mean 122 K (23% of the absolute temperature; +89 K with its sign) in 11 lowest reported temperatures of growth, most of all on the nitrides, against 79 K for guessing their median. In 11 temperatures of decomposition, many only bounds and none on Cu or Ni, it was off by 264 K (51%; +264 K), or 135 K (26%; +84 K) with graphite, against 66 K. Those figures count as 650 °C the 2 that didn't grow below that, and the 7 that didn't decompose (1 with graphite)."], "members": [{"member": "Ir(100)", "note": "With shared crowding, 0 K. The precursor's own deposition leaves 100 K of rev-vdW-DF2's window if its carbon can also become graphite with no barrier. At 300 °C rev-vdW-DF2 favours solid C after Ir(EtCp)(cod), by 0.56 eV an atom; and IrO2 after O2, by 0.42 eV an atom. The model keeps such atoms on top, for another dose to remove, so a real film may be less pure, or that solid. The precursor's carbon has no sink in the model's main runs, so any that stays shuts the face, and limits the growth by assumption. A lack of deposition by the precursor alone, or a window's upper end, is therefore no sign that it's stable. In the other limit, if its carbon can also become graphite with no barrier, which may be too easy, the precursor alone first goes on depositing at 325 °C in rev-vdW-DF2. Only bare C atoms and chains become graphite, so any other fragments can jam the face, and delay that by over 100 K. IrO2 or IrO3 leaves as fast as its vapour pressure in the model allows at 325 to 650 °C in rev-vdW-DF2; 500 to 650 °C in r²SCAN+rVV10; 350 to 650 °C in optB88-vdW. That rate is an upper bound, and the pressure can be several powers of ten off, so any etching, onset or end of growth there is unsure. Up to 400 °C the film is etched as IrO3 in only some functionals (375 to 400 °C in rev-vdW-DF2; 400 °C in optB88-vdW; 50 to 400 °C in RPBE), so that may be their error. At 50 °C that gas's vapour pressure is about 1e-21 Pa in rev-vdW-DF2, 1e-30 Pa in r²SCAN+rVV10, 1e-22 Pa in optB88-vdW and 1e2 Pa in RPBE.", "rev-vdW-DF2": 150.0, "r²SCAN+rVV10": 150.0, "optB88-vdW": 150.0, "RPBE": 0.0}, {"member": "Ir(111)", "note": "With shared crowding, 0 K. The precursor's own deposition leaves 50 K of rev-vdW-DF2's window if its carbon can also become graphite with no barrier. At 325 °C rev-vdW-DF2 favours solid C after Ir(EtCp)(cod), by 0.72 eV an atom; and IrO2 after O2, by 0.40 eV an atom. The model keeps such atoms on top, for another dose to remove, so a real film may be less pure, or that solid. The precursor's carbon has no sink in the model's main runs, so any that stays shuts the face, and limits the growth by assumption. A lack of deposition by the precursor alone, or a window's upper end, is therefore no sign that it's stable. In the other limit, if its carbon can also become graphite with no barrier, which may be too easy, the precursor alone first goes on depositing at 350 °C in rev-vdW-DF2. Only bare C atoms and chains become graphite, so any other fragments can jam the face, and delay that by over 100 K. IrO2 or IrO3 leaves as fast as its vapour pressure in the model allows at 325 to 650 °C in rev-vdW-DF2; 500 to 650 °C in r²SCAN+rVV10; 350 to 650 °C in optB88-vdW. That rate is an upper bound, and the pressure can be several powers of ten off, so any etching, onset or end of growth there is unsure. Up to 400 °C the film is etched as IrO3 in only some functionals (375 to 400 °C in rev-vdW-DF2; 400 °C in optB88-vdW; 50 to 400 °C in RPBE), so that may be their error. At 50 °C that gas's vapour pressure is about 1e-21 Pa in rev-vdW-DF2, 1e-30 Pa in r²SCAN+rVV10, 1e-22 Pa in optB88-vdW and 1e2 Pa in RPBE.", "rev-vdW-DF2": 75.0, "r²SCAN+rVV10": 75.0, "optB88-vdW": 100.0, "RPBE": 0.0}, {"member": "Ir(211)", "note": "With shared crowding, 0 K. At 350 °C rev-vdW-DF2 favours solid C after Ir(EtCp)(cod), by 0.77 eV an atom; and IrO2 after O2, by 0.38 eV an atom. The model keeps such atoms on top, for another dose to remove, so a real film may be less pure, or that solid. In the model all sites are alike, and each fragment and top has the best place that was found, so on this face every site can act as the step's edge, and the terraces have no paths of their own. As the precursor lands, a ligand already lets go of much of its hold on the metal, so its binding includes that, and its first barriers aren't those of the whole molecule. Whether a search finds such a form is partly chance, and can make similar precursors' binding differ by over 2 eV. The precursor's carbon has no sink in the model's main runs, so any that stays shuts the face, and limits the growth by assumption. A lack of deposition by the precursor alone, or a window's upper end, is therefore no sign that it's stable. In the other limit, if its carbon can also become graphite with no barrier, which may be too easy, the precursor alone first goes on depositing at 375 °C in rev-vdW-DF2. Only bare C atoms and chains become graphite, so any other fragments can jam the face, and delay that by over 100 K. IrO2 or IrO3 leaves as fast as its vapour pressure in the model allows at 325 to 650 °C in rev-vdW-DF2; 500 to 650 °C in r²SCAN+rVV10; 325 to 650 °C in optB88-vdW. That rate is an upper bound, and the pressure can be several powers of ten off, so any etching, onset or end of growth there is unsure. At 350 to 375 °C in r²SCAN+rVV10 the cycles don't settle, but swing, and their mean is given. Such swings need the model's uniform layer, and may not be real. Up to 400 °C the film is etched as IrO3 in only some functionals (375 to 400 °C in rev-vdW-DF2; 375 to 400 °C in optB88-vdW; 100 to 400 °C in RPBE), so that may be their error. At 100 °C that gas's vapour pressure is about 1e-16 Pa in rev-vdW-DF2, 1e-25 Pa in r²SCAN+rVV10, 1e-17 Pa in optB88-vdW and 1e3 Pa in RPBE. In rev-vdW-DF2 at 125 to 475 °C the cycles leave over 1.5 units of adsorbed oxide on each nm². It's crowded by its footprint, a rough rule on which the growth can depend strongly.", "rev-vdW-DF2": 25.0, "r²SCAN+rVV10": 75.0, "optB88-vdW": 25.0, "RPBE": 0.0}], "agreement": {"margin": 25.0, "all methods but RPBE": {"on_each_member's_sign": {"agree": 2, "disagree": 0, "too_close_to_tell": 1}, "on_each_pair's_order": {"agree": 2, "disagree": 0, "too_close_to_tell": 1}}, "all methods": {"on_each_member's_sign": {"agree": 0, "disagree": 0, "too_close_to_tell": 3}, "on_each_pair's_order": {"agree": 0, "disagree": 0, "too_close_to_tell": 3}}, "r²SCAN+rVV10 against rev-vdW-DF2": {"on_each_member's_sign": {"agree": 2, "disagree": 0, "too_close_to_tell": 1}, "on_each_pair's_order": {"agree": 2, "disagree": 0, "too_close_to_tell": 1}, "mean_difference": 16.7, "mean_absolute_difference_as_percent_of_the_mean_size": 20.0, "mean_absolute_difference_in_changes_between_members_as_percent_of_their_mean_size": 40.0}, "optB88-vdW against rev-vdW-DF2": {"on_each_member's_sign": {"agree": 2, "disagree": 0, "too_close_to_tell": 1}, "on_each_pair's_order": {"agree": 3, "disagree": 0}, "mean_difference": 8.33, "mean_absolute_difference_as_percent_of_the_mean_size": 10.0, "mean_absolute_difference_in_changes_between_members_as_percent_of_their_mean_size": 20.0}, "RPBE against rev-vdW-DF2": {"on_each_member's_sign": {"agree": 0, "disagree": 0, "too_close_to_tell": 3}, "on_each_pair's_order": {"agree": 0, "disagree": 0, "too_close_to_tell": 3}, "mean_difference": -83.3, "mean_absolute_difference_as_percent_of_the_mean_size": 100.0, "mean_absolute_difference_in_changes_between_members_as_percent_of_their_mean_size": 100.0}}}]}